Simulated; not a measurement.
{"material": "Fd-3m ZnAl₂S₄(100) on P4₂/mnm RuIn₃(001)", "family": "junctions of semiconductors and insulators", "design": {"substrate": "RuIn3", "film": "ZnAl2S4", "fit": 1}, "method": "One abrupt interface between two stoichiometric slabs in vacuum, at 0 K, with the film strained to the substrate. Indices are on the axes of each space group's standard setting. Each crystal was relaxed beforehand in r²SCAN+rVV10 in VASP. The learned potential PET-MAD ranked its faces and endings, and with D3 chose the arrangement, and but for magnetic metals and some other magnets set the film's thinning and inner displacements and each slab's far face, which DFT holds as they are. r²SCAN+rVV10 in our DFT code (PAW, 480 eV, dipole correction) relaxed up to 6 Å on each side of the interface, and the same atoms of each slab alone, for up to three pairs of endings. The values are those of the pair with the highest work of separation less the cost of its two cuts, which is the potential's less what the bare slabs gain in DFT. Band edges are those of the unstrained bulk crystals in HSE06, plus any spin–orbit shift from r²SCAN in VASP, lined up by the atoms' potentials in each slab's middle, and followed to the interface along any field there.", "check_against_measurements": {"summary": "The valence offsets were compared with published measurements on 103 pairs, whatever face was measured, and the conduction offsets on 40, many of them derived from measured gaps. They were 0.91 and 0.93 eV off (root mean square). Half of the valence offsets were within 0.38 eV, but 19 missed by over 1 eV, and the worst by 3.9 eV. Sorted afterwards, those with a face that is said to be made neutral by a partly filled plane, or with a warning of a field, did no better than predicting no change, and those with a gap of over 6 eV were about 1.2 eV off. The work and the dipole are unchecked. About a fifth of the library was added after this comparison: most of its magnets, ordered alloys and semimetals, every crystal of over 24 atoms, and those with Pr, Nd or a noble gas.", "properties": {"valence offset": {"bar": "missed, with a mean error in a change of 0.92 eV, against a bar of 0.35 and 1.76 for predicting no change", "least_change_taken_as_resolved": "0.95 eV"}, "conduction offset": {"bar": "missed, with a mean error in a change of 0.70 eV, against a bar of 0.35 and 1.42 for predicting no change", "least_change_taken_as_resolved": "0.95 eV"}}}, "known_limit": "Our DFT code often warns that a k-mesh, which is shifted off Γ, lacks the crystal's symmetry. For 107 bulk crystals with that warning, the HSE06 gaps were within 0.1 eV of VASP's. Its effect on the slabs is untested.", "warnings": ["Nothing tests how far the two crystals would react in time, or whether this interface could be grown. Other faces, endings or oxygen contents can give very different values."], "caution": "Some of these results are doubtful; see the notes after them.", "substrate": {"formula": "RuIn3", "space_group": "P4_2/mnm", "lattice_lengths_A": [7.008, 7.008, 7.279], "face": "(001)", "cells_in_the_ending": 1, "outer_planes_before_relaxing": "In₂, Ru₂In₂ at 1.9 Å (the cut goes through a plane of In₄, and leaves it partly filled, with In₂)", "on_the_relaxed_bare_face": "each element's outermost atom lies at a depth of 0.0 Å for In and 1.8 Å for Ru", "hse06_gap_eV": 0.56, "r2scan_rvv10_gap_without_spin_orbit_coupling_eV": 0.38, "spin_orbit_coupling_included": true, "bare_ionisation_energy_eV": 4.43, "bare_electron_affinity_eV": 3.87}, "film": {"formula": "ZnAl2S4", "space_group": "Fd-3m", "lattice_lengths_A": [9.982, 9.982, 9.982], "face": "(100)", "cells_in_the_ending": 1, "outer_planes_before_relaxing": "AlS₂, Zn at 1.3 Å, Al₂S₄ at 2.6 Å (the cut goes through a plane of Al₂S₄, and leaves it partly filled, with AlS₂)", "on_the_relaxed_bare_face": "each element's outermost atom lies at a depth of 0.0 Å for S, 0.9 Å for Al and 1.9 Å for Zn", "note": "The lattice lengths are the unstrained crystal's, and the bare levels the strained film's.", "hse06_gap_eV": 3.41, "r2scan_rvv10_gap_without_spin_orbit_coupling_eV": 2.87, "spin_orbit_coupling_included": true, "bare_ionisation_energy_eV": 7.73, "bare_electron_affinity_eV": 4.32}, "fit": "1 cell of ZnAl₂S₄(100) on 1 of RuIn₃(001), with [01-1] along [100], in 49.1 Å² and 112 atoms; the film is strained by −0.7% and −0.7% in the plane and +1.0% along its normal", "values": {"valence_offset_eV": -1.7, "conduction_offset_eV": 1.15, "work_of_separation_J_per_m2": 1.54, "shortest_distance_across_A": 2.44, "interface_dipole_eV": 1.59, "alignment": "straddling (type I), with the lower conduction edge in RuIn₃ and the higher valence edge in RuIn₃"}, "standard_errors": {}, "definitions": {"valence_offset_eV": "The film's valence edge less the substrate's.", "conduction_offset_eV": "The film's conduction edge less the substrate's.", "work_of_separation_J_per_m2": "The energy to part the interface into two relaxed slabs, with the film still strained.", "shortest_distance_across_A": "The shortest distance between an atom of the substrate and one of the film.", "interface_dipole_eV": "How far joining raises the film's levels against the substrate's, from where a common vacuum level puts them."}, "search": ["the learned potential PET-MAD, with D3's dispersion, relaxed 80 placings of 2 pairs of endings, and has a work of separation of 1.58 J/m² for this one", "RuIn₃ ends, before relaxing and in one cell of its face, in In₂, Ru₂In₂ at 1.9 Å (the cut goes through a plane of In₄, and leaves it partly filled, with In₂)", "ZnAl₂S₄ ends, before relaxing and in one cell of its face, in AlS₂, Zn at 1.3 Å, Al₂S₄ at 2.6 Å (the cut goes through a plane of Al₂S₄, and leaves it partly filled, with AlS₂)"], "other_endings": ["in the same DFT with RuIn₃ ending in another arrangement of the same planes, which ranks 0.16 J/m² behind: valence offset −2.10 eV, conduction offset +0.75 eV, dipole +1.34 eV and work of separation 1.20 J/m², with a bare ionisation energy of 4.29 eV for RuIn₃ and Al–Ru nearest across (its joined cell's furthest atom, of Al, moved 0.91 Å; less sure, for states deep in a bare slab's gap and the start of a reaction or of mixing)"], "bonding": "shortest distance across 2.44 Å (S–Ru, the film's atom first); contacts within 1.17 times their covalent radii and 0.7 Å of both atoms' shortest: S–Ru 4.1 per nm² at 2.44–2.48 Å, Al–Ru 4.1 per nm² at 2.51–2.57 Å, Zn–In 2.0 per nm² at 2.59 Å, S–In 6.1 per nm² at 2.65–2.79 Å, Al–In 2.0 per nm² at 2.72 Å", "structure": {"cell_A": [[7.008, 0.0, 0.0], [0.0, 7.008, 0.0], [0.0, 0.0, 60.48]], "symbols": "In In Ru Ru In In In In In In Ru Ru In In In In In In Ru Ru In In In In In In Ru Ru In In In In In In Ru Ru In In In In In In Ru Ru In In In In In In Ru Ru In In In In S Al S Zn S S Al Al S S Zn S S Al Al S S Zn S S Al Al S S Zn S S Al Al S S Zn S S Al Al S S Zn S S Al Al S S Zn S S Al Al S S Zn S Al S", "substrate_atoms": 56, "positions_from_the_learned_potential_A": [[2.47, 2.47, 7.23], [4.54, 4.52, 7.24], [5.92, 5.92, 8.96], [1.08, 1.08, 8.96], [0.01, 3.51, 8.75], [3.5, 7.0, 8.76], [1.14, 5.87, 10.53], [5.86, 1.14, 10.52], [4.6, 4.59, 10.77], [2.42, 2.41, 10.77], [4.6, 2.41, 12.5], [2.41, 4.6, 12.5], [0.0, 3.5, 12.47], [3.51, 0.0, 12.47], [2.42, 2.42, 14.19], [4.59, 4.59, 14.19], [5.92, 1.09, 14.38], [1.09, 5.92, 14.38], [5.92, 5.92, 16.11], [1.09, 1.09, 16.11], [0.0, 3.5, 16.11], [3.5, 0.0, 16.11], [1.09, 5.92, 17.83], [5.92, 1.09, 17.83], [4.59, 4.59, 18.02], [2.42, 2.42, 18.02], [4.6, 2.41, 19.75], [2.41, 4.6, 19.75], [0.0, 3.5, 19.75], [3.5, 0.0, 19.75], [2.42, 2.42, 21.47], [4.59, 4.59, 21.47], [5.92, 1.09, 21.66], [1.09, 5.92, 21.66], [5.92, 5.92, 23.39], [1.09, 1.09, 23.39], [0.0, 3.5, 23.39], [3.5, 0.0, 23.39], [1.09, 5.92, 25.11], [5.92, 1.09, 25.11], [4.59, 4.59, 25.3], [2.42, 2.42, 25.3], [4.59, 2.41, 27.01], [2.43, 4.59, 26.99], [7.0, 3.51, 27.0], [3.5, 0.01, 26.99], [2.39, 2.41, 28.73], [4.58, 4.62, 28.74], [5.91, 1.06, 28.84], [1.1, 5.91, 28.83], [6.0, 5.93, 30.62], [1.05, 1.02, 30.58], [6.89, 3.43, 30.59], [3.57, 0.09, 30.7], [4.83, 4.94, 32.7], [1.89, 2.32, 32.63], [0.92, 2.92, 53.25], [6.31, 4.01, 52.37], [4.63, 5.28, 52.81], [2.03, 2.44, 51.39], [6.32, 0.42, 50.55], [6.35, 4.2, 50.12], [0.97, 5.96, 49.94], [4.56, 5.82, 50.55], [2.7, 4.3, 50.13], [2.75, 0.53, 50.28], [6.31, 2.1, 48.99], [4.42, 5.91, 47.91], [1.19, 5.92, 47.68], [2.84, 0.65, 47.74], [2.82, 4.15, 47.74], [1.17, 2.36, 47.63], [4.44, 2.38, 47.64], [6.26, 5.88, 46.47], [2.76, 4.01, 45.32], [2.75, 0.74, 45.32], [4.5, 2.38, 45.21], [1.0, 2.38, 45.22], [6.25, 0.74, 45.11], [6.26, 4.01, 45.11], [2.75, 5.88, 43.96], [0.88, 2.37, 42.8], [4.62, 2.38, 42.8], [6.26, 4.13, 42.7], [6.26, 0.62, 42.7], [4.62, 5.89, 42.59], [0.89, 5.87, 42.59], [2.75, 2.38, 41.44], [6.27, 0.51, 40.28], [6.25, 4.24, 40.28], [1.0, 5.88, 40.17], [4.5, 5.88, 40.18], [2.75, 4.24, 40.07], [2.76, 0.51, 40.07], [6.26, 2.38, 38.92], [4.42, 5.89, 37.76], [1.11, 5.88, 37.75], [2.76, 0.6, 37.66], [2.78, 4.13, 37.69], [1.11, 2.36, 37.56], [4.41, 2.35, 37.53], [6.27, 5.87, 36.34], [2.76, 4.02, 35.35], [2.76, 0.73, 35.24], [4.56, 2.36, 35.13], [0.98, 2.46, 35.2], [6.31, 0.73, 34.83], [6.24, 4.06, 34.93], [2.71, 5.85, 33.91], [4.52, 2.33, 32.71], [6.26, 0.71, 32.39], [1.02, 6.08, 32.07]], "relaxed_positions_A": [[2.47, 2.47, 7.23], [4.54, 4.52, 7.24], [5.92, 5.92, 8.96], [1.08, 1.08, 8.96], [0.01, 3.51, 8.75], [3.5, 7.0, 8.76], [1.14, 5.87, 10.53], [5.86, 1.14, 10.52], [4.6, 4.59, 10.77], [2.42, 2.41, 10.77], [4.6, 2.41, 12.5], [2.41, 4.6, 12.5], [0.0, 3.5, 12.47], [3.51, 0.0, 12.47], [2.42, 2.42, 14.19], [4.59, 4.59, 14.19], [5.92, 1.09, 14.38], [1.09, 5.92, 14.38], [5.92, 5.92, 16.11], [1.09, 1.09, 16.11], [0.0, 3.5, 16.11], [3.5, 0.0, 16.11], [1.09, 5.92, 17.83], [5.92, 1.09, 17.83], [4.59, 4.59, 18.02], [2.42, 2.42, 18.02], [4.6, 2.41, 19.75], [2.41, 4.6, 19.75], [0.0, 3.5, 19.75], [3.5, 0.0, 19.75], [2.42, 2.42, 21.47], [4.59, 4.59, 21.47], [5.92, 1.09, 21.66], [1.09, 5.92, 21.66], [5.92, 5.92, 23.39], [1.09, 1.09, 23.39], [0.0, 3.5, 23.39], [3.5, 0.0, 23.39], [1.09, 5.92, 25.11], [5.92, 1.09, 25.11], [4.59, 4.59, 25.3], [2.42, 2.42, 25.3], [4.6, 2.41, 27.03], [2.43, 4.58, 27.0], [7.01, 3.5, 27.0], [3.49, -0.0, 27.0], [2.41, 2.4, 28.73], [4.58, 4.61, 28.76], [5.93, 1.04, 28.85], [1.09, 5.91, 28.83], [6.0, 5.95, 30.64], [1.03, 1.02, 30.6], [6.87, 3.45, 30.56], [3.55, 0.11, 30.68], [4.81, 4.99, 32.75], [1.82, 2.37, 32.68], [0.9, 2.95, 53.34], [6.28, 4.04, 52.45], [4.61, 5.31, 52.89], [2.01, 2.47, 51.48], [6.29, 0.45, 50.63], [6.32, 4.23, 50.2], [0.95, 5.99, 50.02], [4.54, 5.85, 50.63], [2.68, 4.33, 50.21], [2.73, 0.56, 50.36], [6.29, 2.13, 49.08], [4.4, 5.94, 47.99], [1.17, 5.95, 47.77], [2.82, 0.68, 47.83], [2.8, 4.18, 47.83], [1.15, 2.39, 47.71], [4.42, 2.41, 47.73], [6.23, 5.91, 46.56], [2.74, 4.04, 45.41], [2.72, 0.77, 45.41], [4.48, 2.41, 45.3], [0.97, 2.41, 45.3], [6.22, 0.77, 45.19], [6.24, 4.04, 45.19], [2.73, 5.91, 44.04], [0.86, 2.4, 42.89], [4.6, 2.41, 42.89], [6.23, 4.15, 42.78], [6.23, 0.65, 42.78], [4.6, 5.92, 42.67], [0.86, 5.9, 42.67], [2.73, 2.41, 41.52], [6.24, 0.54, 40.37], [6.23, 4.27, 40.37], [0.98, 5.91, 40.26], [4.48, 5.91, 40.26], [2.72, 4.27, 40.15], [2.74, 0.54, 40.15], [6.23, 2.4, 39.0], [4.4, 5.92, 37.84], [1.09, 5.91, 37.83], [2.73, 0.63, 37.73], [2.75, 4.16, 37.76], [1.08, 2.39, 37.64], [4.39, 2.37, 37.6], [6.25, 5.92, 36.41], [2.72, 4.06, 35.43], [2.73, 0.76, 35.32], [4.52, 2.4, 35.19], [0.97, 2.5, 35.26], [6.3, 0.76, 34.87], [6.21, 4.1, 34.99], [2.71, 5.89, 33.96], [4.46, 2.36, 32.76], [6.21, 0.75, 32.37], [1.03, 6.06, 32.04]], "largest_force_eV_per_A": 0.018}, "notes_on_the_results": {"warnings": ["The slab of RuIn₃ carries a field, by which its levels are put 0.16 eV lower at the interface than in its middle. The values are less sure for that.", "Alone, the slab of RuIn₃ has states deep in its gap, as a face that isn't fully reconstructed does. Its bare levels, the dipole and the work may therefore be far from a real surface's, and so may the line-up where the crystals hardly bond.", "ZnAl₂S₄'s bare levels, and so the dipole, are those of its partly filled plane, and may be far from a real surface's. So may the line-up, where the crystals hardly bond.", "The joined cell has next to no gap in r²SCAN, so the offsets depend on how the states there are filled."]}, "run_times": ["structure search with the learned potential PET-MAD and D3 (112 atoms): 410 s on 16 vCPUs (AMD EPYC).", "r²SCAN+rVV10 potentials and edges of a bulk crystal in our DFT code, 2 runs (14 to 16 atoms): 7 to 11 s each on 16 vCPUs (AMD EPYC, Intel Xeon).", "HSE06 band edges of a bulk crystal in our DFT code (16 atoms): 5 s on 60 vCPUs (AMD EPYC).", "HSE06 band edges of a bulk crystal in our DFT code (14 atoms): 12 s on 16 vCPUs (AMD EPYC).", "r²SCAN+rVV10 relaxation of a slab in our DFT code, 5 runs (56 to 112 atoms): 48 to 495 s each on 16 vCPUs (AMD EPYC, Intel Xeon).", "r²SCAN+rVV10 single point of a slab in our DFT code, 5 runs (56 to 112 atoms): 34 to 301 s each on 16 vCPUs (Intel Xeon)."]}